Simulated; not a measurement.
{"formula": "Cm2GeBr2", "space_group": "P-3m1", "property": "effective masses", "method": {"name": "r²SCAN+rVV10 without spin–orbit coupling or phonons, as the bare bands' conductivity masses, averaged over each edge's carriers at 300 K", "program": "The DFT code and BoltzTraP2 26.3.1", "known_error": "We have no test on magnets or on f bands, whose masses depend strongly on the functional."}, "notes": ["A carrier's mass is the harmonic mean over directions.", "The distance to the next band is the least at one k-point, among the states within 0.1 eV of the edge.", "The masses are averaged over magnetic domains.", "The moments are held in their order, which a real crystal may have lost at 300 K. Another order, even of nearly the same energy, can halve or double a heavy mass.", "In reality an actinide's 5f bands are much changed by spin–orbit coupling and by correlation, which are left out, so the figures for any edge that is made of them are only a rough guide.", "The remaining notes are on the crystal's structure and ground state.", "Nearly all the compounds of Cm from which the hull is built are copies of like elements' compounds, so a missing competing phase is likelier than usual.", "r²SCAN+rVV10 can choose the wrong magnetic order, or give one to a crystal that really has none."], "caution": "The crystal's structure or ground state is in some doubt; see the notes after the results.", "structure": {"cell": {"a": 4.222, "c": 9.825}, "sites": [["Cm", "2d", "1/3", "2/3", 0.1654], ["Ge", "1a", 0, 0, 0], ["Br", "2d", "1/3", "2/3", 0.6552]], "relaxed_in": "r²SCAN+rVV10", "starting_structure": "a guess, made by putting other elements into another crystal's structure, with its cell estimated from like compounds, by learned potentials and a fit to DFT's volumes"}, "values": {"electron_mass_mₑ": 0.37, "electron_masses_by_direction_mₑ": {"in the ab plane": 0.28, "along c": 1.2}, "electron_density_of_states_mass_mₑ": 0.72, "effective_density_of_conduction_states_at_300_K_per_cm3": 1.5e+19, "distance_to_the_next_conduction_band_of_its_spin_eV": 0.0, "hole_mass_mₑ": 1.5, "hole_masses_by_direction_mₑ": {"in the ab plane": 1.0, "along c": 24}, "hole_density_of_states_mass_mₑ": 2.7, "effective_density_of_valence_states_at_300_K_per_cm3": 1.1e+20, "distance_to_the_next_valence_band_of_its_spin_eV": 0.01}, "ground_state": {"method": "r²SCAN+rVV10", "program": "dft", "energy_above_hull_meV_per_atom": 0, "magnetic_order": "antiferromagnetic"}, "notes_on_the_results": {"notes": ["The magnetic cell is twice as large as the crystal's primitive cell. That folds the bands, so the next band can be the same one, brought from another wavevector.", "The remaining notes are on the crystal's structure and ground state.", "In r²SCAN+rVV10, a gap as narrow as this crystal's is often half the real one, or less."]}, "run_times": {"this_property": ["r²SCAN+rVV10 single point with band energies, 6 runs (10 atoms, 288 k-points, spin-polarised): from 92 s (bands at 252 k-points) to 3.0 min (bands at 320 k-points) on 16 vCPUs (Intel Xeon), summing to 13 min.", "BoltzTraP2, band interpolation and Boltzmann transport (10 atoms, 10 bands, 808 irreducible k-points): 33 s on 4 vCPUs (AMD EPYC).", "Together these used 3.5 vCPU-hours."]}}